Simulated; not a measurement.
{"formula": "NaGd(SO4)2", "space_group": "P2_1/m", "property": "orbital make-up of the electronic states", "method": {"name": "r²SCAN, with Löwdin's projections of the states", "program": "our DFT code", "known_error": "In our tests on 61 crystals, our DFT code and VASP agreed within 0.05 eV on a centre and 1 point on a share nine times in ten, but another choice of orbitals often changes a share by 10 to 60% of itself, and typically moves a centre by 0.1 eV, or by 0.3 for an early metal's d and 0.7 for a metal's p."}, "notes": ["Our DFT code projects the states on free atoms' orbitals, made orthogonal by Löwdin's method, and our own script averages over energy, so counts and shares are approximate.", "A shell's centre is the mean energy of the middle 80% of its filled states, over all its element's atoms, and its marks are the means around their 10% and 90% points. Its count includes its share of the bonds, so a formally empty shell has one too.", "What a shell has below the lowest energy that is counted, as in the 2s bands of N, O and F, is left out, so its count can be short.", "r²SCAN puts Gd's filled 4f states about 3 eV too high, and its empty ones too low.", "Energies are from the valence-band top, and states are counted down to −12 eV. A shell may have gaps between its marks, so its centre is a mean and needn't be a level. Weight in a distant band can pull a mark far out, and the centre too.", "The shares of the highest filled and the lowest empty state are means over any states that are degenerate with them. Those within 0.3 eV can differ, since a flatter band nearby can outweigh that state.", "The rest of the states lies in shells that aren't named, such as most elements' outer s, or in no orbital, as between the atoms. Most metals' empty p shells aren't projected on, so their neighbours' counts and shares take in part of that weight.", "The d shell of Gd is wide enough to take in part of the neighbours' states, so its weight in the filled states can be too high.", "These states are calculated without spin–orbit coupling, which would split Gd 4f.", "The remaining notes are on the crystal's structure and ground state.", "The gap in r²SCAN is typically 20 to 30% too narrow, by our tests.", "r²SCAN can choose the wrong magnetic order, or give one to a crystal that really has none."], "caution": "The crystal's structure or ground state is in some doubt; see the notes after the results.", "values": {"filled_shells": {"Gd 5d": {"electrons_per_atom": 1.1, "centre_eV": -4.06, "lower_mark_eV": -7.8, "upper_mark_eV": -1.0}, "Gd 4f": {"electrons_per_atom": 7.1, "centre_eV": -2.72, "lower_mark_eV": -3.1, "upper_mark_eV": -2.4}, "S 3p": {"electrons_per_atom": 1.2, "centre_eV": -6.24, "lower_mark_eV": -6.9, "upper_mark_eV": -4.2}, "O 2p": {"electrons_per_atom": 4.9, "centre_eV": -2.92, "lower_mark_eV": -6.8, "upper_mark_eV": -0.5}}, "shares_within_0.3_eV_of_the_valence_band_top_percent": {"O 2p": 98, "Gd 5d": 1, "the rest": 1}, "shares_within_0.3_eV_of_the_conduction_band_bottom_percent": {"Gd 4f": 98, "O 2p": 1, "the rest": 1}, "shares_of_the_highest_filled_state_percent": {"O 2p": 99, "the rest": 1}, "shares_of_the_lowest_empty_state_percent": {"Gd 4f": 98, "the rest": 1}, "other_spins_edge_below_the_valence_band_top_eV": 0.01, "other_spins_edge_above_the_conduction_band_bottom_eV": 1.52, "top_and_bottom_have_opposite_spins": true}, "structure": {"cell": {"a": 4.707, "b": 6.968, "c": 9.531, "beta": 97.14}, "sites": [["Na", "2e", 0.1418, 0.25, 0.343], ["Gd", "2e", 0.1536, 0.25, 0.8174], ["S", "2e", 0.6419, 0.25, 0.0725], ["S", "2e", 0.6677, 0.25, 0.5824], ["O", "2e", 0.3276, 0.25, 0.0696], ["O", "2e", 0.3645, 0.25, 0.6115], ["O", "2e", 0.6762, 0.25, 0.431], ["O", "2e", 0.6957, 0.25, 0.9204], ["O", "4f", 0.1814, 0.5814, 0.3458], ["O", "4f", 0.2286, 0.579, 0.8556]], "relaxed_in": "r²SCAN", "starting_structure": "a guess, made by putting other elements into another crystal's structure, and relaxing or resizing it with learned potentials"}, "ground_state": {"method": "r²SCAN", "program": "our DFT code", "energy_above_hull_meV_per_atom": 0, "magnetic_order": "ferromagnetic", "kind_of_order_is_decided_in_this_method": false}, "notes_on_the_results": {"notes": ["The remaining notes are on the crystal's structure and ground state.", "The magnetic order is undecided, since the lowest states are too close to rank with confidence."]}, "run_times": {"this_property": ["Our DFT code, r²SCAN single point with density of states (24 atoms, 72 k-points, 576-point k-mesh for the density of states, spin-polarised): 1.9 min on 16 vCPUs (Intel Xeon)."]}}